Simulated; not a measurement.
{"material": "P6₃/mmc PtSn(10-11) on R-3m RbLuS₂(0001)", "family": "metals on semiconductors and insulators", "design": {"substrate": "RbLuS2", "film": "PtSn", "fit": 1}, "method": "One abrupt interface between two stoichiometric slabs in vacuum, at 0 K, with the film strained to the substrate. Indices are on the axes of each space group's standard setting. Each crystal was relaxed beforehand in r²SCAN+rVV10 in VASP. The learned potential PET-MAD ranked its faces and endings, and with D3 chose the arrangement, and but for magnetic metals and some other magnets set the film's thinning and inner displacements and each slab's far face, which DFT holds as they are. r²SCAN+rVV10 in our DFT code (PAW, 480 eV, dipole correction) relaxed up to 6 Å on each side of the interface, and the same atoms of each slab alone, for up to three pairs of endings. The values are those of the pair with the highest work of separation less the cost of its two cuts, which is the potential's less what the bare slabs gain in DFT. Band edges are those of the unstrained bulk crystals in HSE06, plus any spin–orbit shift from r²SCAN in VASP, lined up by the atoms' potentials in each slab's middle, and followed to the interface along any field there.", "check_against_measurements": {"summary": "The barriers were compared with published measurements on 249 pairs, whatever face was measured and with a pair's two barriers related by its measured gap, and were 0.45 eV off for electrons and 0.53 for holes (root mean square), with the largest misses on wide gaps. Their differences between two substrates under one metal beat predicting none, though for electrons only narrowly without the gaps of over 5 eV, but those between two metals on one substrate didn't: they were 0.44 eV off against 0.38, though 70% of those measured at 0.2 eV or more had the right sign. The works were compared with those of 62 pairs, mostly from liquid drops on ceramics or glass and then raised by 28% (the median by which the solid metals' calculated surface energies exceed their liquids' measured surface tensions), and were 0.76 J/m² too high on average, most of all on nitrides, SiC and diamond, and their differences were worse than predicting none (1.04 against 0.54 J/m²). The dipole is unchecked. Where two metals' barriers were calculated to differ by 0.65 eV or more, the measured difference was typically a third of that, so a ranking of metals is the calculation's, and may not hold in real contacts. The 25 electron barriers that were calculated at 0.6 eV or less, with 1.5 eV or more for holes, were 0.5 eV too low on average. About a fifth of the library was added after this comparison: most of its magnets, ordered alloys and semimetals, every crystal of over 24 atoms, and those with Pr, Nd or a noble gas. Eleven electron barriers with those metals, seven of them Cr's, were then 0.77 eV off, or 0.43 without Cr on BN, which was 2.2 eV too low. Three more were stopped unfinished.", "properties": {"electron barrier": {"bar": "missed, with an error in a change of substrate of 0.63 eV, against a bar of 0.40 and 1.31 for predicting no change", "least_change_taken_as_resolved": "0.65 eV"}, "hole barrier": {"bar": "missed, with an error in a change of substrate of 0.80 eV, against a bar of 0.40 and 1.71 for predicting no change", "least_change_taken_as_resolved": "0.8 eV"}}, "failed": {"a barrier's change between two metals on one substrate": "an error of 0.44 eV, against a bar of 0.40 and 0.38 for predicting no change", "work of separation": "an error in a change of 1.04 J/m², against a bar of 0.45 and 0.54 for predicting no change"}}, "known_limit": "Against measurements of liquid metals on crystals with a gap, this method's works of separation did worse than predicting no change. They are those of ideal, clean faces, and can be many times the measured ones, above all on diamond, SiC and nitrides. Where our DFT code holds a lanthanide's 4f shell in the core, it uses pslibrary's PAW files with an added f projector. That projector was set by agreement with VASP, so a repeat in VASP isn't wholly independent.", "warnings": ["The 4f electrons of Lu are held in the core, as for a trivalent atom, by pslibrary's PAW files with an added f projector that was set by agreement with VASP.", "Nothing tests how far the two crystals would react in time, or whether this interface could be grown. Other faces, endings or oxygen contents can give very different values."], "caution": "Some of these results are doubtful; see the notes after them.", "substrate": {"formula": "RbLuS2", "space_group": "R-3m", "lattice_lengths_A": [3.949, 3.949, 22.801], "face": "(0001)", "cells_in_the_ending": 2, "outer_planes_before_relaxing": "Rb, S₂ at 2.4 Å", "on_the_relaxed_bare_face": "each element's outermost atom lies at a depth of 0.0 Å for Rb, 2.0 Å for S and 3.5 Å for Lu", "hse06_gap_eV": 3.23, "r2scan_rvv10_gap_without_spin_orbit_coupling_eV": 2.69, "spin_orbit_coupling_included": true, "bare_ionisation_energy_eV": 1.86, "bare_electron_affinity_eV": -1.38}, "film": {"formula": "PtSn", "space_group": "P6_3/mmc", "lattice_lengths_A": [4.128, 4.128, 5.466], "face": "(10-11)", "cells_in_the_ending": 1, "outer_planes_before_relaxing": "Pt, PtSn at 1.4 Å, Sn at 1.7 Å, Pt at 3.0 Å", "on_the_relaxed_bare_face": "each element's outermost atom lies at a depth of 0.0 Å for Pt and 0.7 Å for Sn", "note": "The lattice lengths are the unstrained crystal's, and the bare levels the strained film's.", "bare_work_function_eV": 4.82}, "fit": "2 cells of PtSn(10-11) on 4 of RbLuS₂(0001), with [1-210] along [11-20], in 54.0 Å² and 80 atoms; the film is strained by +4.7% and −4.3% in the plane and +0.5% along its normal", "values": {"electron_barrier_eV": 3.01, "hole_barrier_eV": 0.23, "work_of_separation_J_per_m2": 0.45, "shortest_distance_across_A": 3.48, "interface_dipole_eV": 3.2}, "standard_errors": {"electron_barrier_eV": 0.2, "hole_barrier_eV": 0.2, "interface_dipole_eV": 0.2}, "definitions": {"electron_barrier_eV": "The substrate's conduction edge less the Fermi level.", "hole_barrier_eV": "The Fermi level less the substrate's valence edge.", "work_of_separation_J_per_m2": "The energy to part the interface into two relaxed slabs, with the film still strained.", "shortest_distance_across_A": "The shortest distance between an atom of the substrate and one of the film.", "interface_dipole_eV": "How far joining raises the film's levels against the substrate's, from where a common vacuum level puts them.", "standard_errors": "Rough allowances for tied endings, a field in a slab, charge in r²SCAN's bands or a semimetal's gap on the k-mesh. They aren't statistical, and leave out the method's own error."}, "search": ["the learned potential PET-MAD, with D3's dispersion, relaxed 32 placings of 2 pairs of endings, and has a work of separation of 0.70 J/m² for this one", "RbLuS₂(0001) is made neutral by a partly filled outer plane, and ends, before relaxing and in 2 cells of its face, in Rb, S₂ at 2.4 Å", "PtSn ends, before relaxing and in one cell of its face, in Pt, PtSn at 1.4 Å, Sn at 1.7 Å, Pt at 3.0 Å"], "other_endings": ["in the same DFT with PtSn ending in PtSn, Sn at 0.5 Å, Pt at 1.7 Å, PtSn at 3.1 Å, which ranks 0.08 J/m² behind: electron barrier 3.01 eV, hole barrier 0.22 eV, dipole +2.87 eV and work of separation 0.38 J/m², with a bare work function of 4.51 eV for PtSn and Pt–Rb nearest across (its joined cell's furthest atom, of Rb, moved 0.23 Å; less sure, for charge in r²SCAN's own bands and states deep in a bare slab's gap)"], "bonding": "shortest distance across 3.48 Å (Pt–Rb, the film's atom first); contacts within 1.17 times their covalent radii and 0.7 Å of both atoms' shortest: Pt–Rb 11.1 per nm² at 3.48–4.09 Å, Sn–Rb 5.6 per nm² at 3.76–4.14 Å", "structure": {"cell_A": [[-1.974, 3.42, 0.0], [-11.846, -6.839, 0.0], [0.0, 0.0, 50.4]], "symbols": "Rb S S Lu Lu S S Rb Rb S S Lu Lu S S Rb Rb S S Lu Lu S S Rb Rb S S Lu Lu S S Rb Rb S S Lu Lu S S Rb Rb S S Lu Lu S S Rb Sn Pt Sn Pt Sn Pt Sn Pt Sn Pt Sn Pt Sn Pt Sn Pt Sn Pt Sn Pt Sn Pt Sn Pt Sn Pt Sn Pt Sn Pt Sn Pt", "substrate_atoms": 48, "positions_from_the_learned_potential_A": [[-3.97, -0.01, 7.68], [-5.93, -1.14, 9.75], [-1.98, -1.14, 9.75], [-1.97, 1.14, 11.19], [-3.97, -2.29, 11.21], [-3.95, 0.0, 12.66], [-0.01, -0.0, 12.66], [-3.95, 2.28, 14.97], [-5.92, -1.14, 14.97], [-5.92, 1.14, 17.33], [-1.97, 1.14, 17.33], [-7.9, 0.0, 18.77], [-3.95, 0.0, 18.77], [-3.95, 2.28, 20.22], [-5.92, -1.14, 20.22], [-1.97, 1.14, 22.57], [-5.92, 1.14, 22.57], [-3.95, -0.0, 24.83], [-5.92, -3.42, 24.81], [-5.94, -1.15, 26.32], [-3.94, 2.28, 26.33], [-1.99, 1.13, 27.74], [-3.97, -2.28, 27.72], [-4.04, -0.03, 29.97], [-9.89, -3.43, 7.68], [-11.86, -4.56, 9.75], [-7.9, -4.56, 9.75], [-7.89, -2.28, 11.19], [-9.9, -5.71, 11.21], [-9.87, -3.42, 12.66], [-5.93, -3.42, 12.66], [-9.87, -1.14, 14.97], [-11.85, -4.56, 14.97], [-11.85, -2.28, 17.33], [-7.9, -2.28, 17.33], [-13.82, -3.42, 18.77], [-9.87, -3.42, 18.77], [-9.87, -1.14, 20.22], [-11.85, -4.56, 20.22], [-7.9, -2.28, 22.57], [-11.85, -2.28, 22.57], [-9.89, -3.43, 24.82], [-13.81, -3.42, 24.84], [-11.86, -4.58, 26.36], [-9.86, -1.14, 26.3], [-7.89, -2.28, 27.69], [-11.83, -2.28, 27.74], [-9.77, -3.4, 29.92], [-4.94, -0.3, 42.72], [-2.37, -1.1, 42.31], [-1.82, 1.5, 42.17], [-4.61, -2.39, 41.01], [-2.35, -1.08, 39.72], [-1.65, 1.61, 39.41], [-5.89, -0.85, 39.15], [-3.69, 0.43, 37.93], [-1.48, 1.71, 36.73], [-5.73, -0.75, 36.44], [-3.07, -1.5, 36.12], [-0.88, -0.23, 34.95], [-5.53, -0.65, 33.77], [-2.92, -1.42, 33.44], [-2.35, 1.2, 33.07], [-5.13, -2.7, 32.25], [-9.88, -5.43, 42.72], [-9.28, -2.81, 42.31], [-6.76, -3.63, 42.17], [-11.52, -4.1, 41.01], [-9.26, -2.79, 39.72], [-6.58, -3.52, 39.41], [-10.83, -5.98, 39.15], [-8.62, -4.7, 37.93], [-6.41, -3.42, 36.72], [-10.67, -5.88, 36.44], [-9.98, -3.2, 36.13], [-7.78, -1.93, 34.93], [-10.47, -5.75, 33.77], [-9.83, -3.11, 33.46], [-7.27, -3.92, 33.02], [-12.09, -4.4, 32.3]], "relaxed_positions_A": [[-3.97, -0.01, 7.68], [-5.93, -1.14, 9.75], [-1.98, -1.14, 9.75], [-1.97, 1.14, 11.19], [-3.97, -2.29, 11.21], [-3.95, 0.0, 12.66], [-0.01, -0.0, 12.66], [-3.95, 2.28, 14.97], [-5.92, -1.14, 14.97], [-5.92, 1.14, 17.33], [-1.97, 1.14, 17.33], [-7.9, 0.0, 18.77], [-3.95, 0.0, 18.77], [-3.95, 2.28, 20.22], [-5.92, -1.14, 20.22], [-1.97, 1.14, 22.57], [-5.92, 1.14, 22.57], [-3.95, 0.0, 24.91], [-5.92, -3.41, 24.89], [-5.94, -1.14, 26.36], [-3.94, 2.29, 26.38], [-1.99, 1.13, 27.8], [-3.97, -2.28, 27.76], [-4.05, -0.03, 29.99], [-9.89, -3.43, 7.68], [-11.86, -4.56, 9.75], [-7.9, -4.56, 9.75], [-7.89, -2.28, 11.19], [-9.9, -5.71, 11.21], [-9.87, -3.42, 12.66], [-5.93, -3.42, 12.66], [-9.87, -1.14, 14.97], [-11.85, -4.56, 14.97], [-11.85, -2.28, 17.33], [-7.9, -2.28, 17.33], [-13.82, -3.42, 18.77], [-9.87, -3.42, 18.77], [-9.87, -1.14, 20.22], [-11.85, -4.56, 20.22], [-7.9, -2.28, 22.57], [-11.85, -2.28, 22.57], [-9.89, -3.43, 24.91], [-13.81, -3.42, 24.93], [-11.87, -4.58, 26.41], [-9.86, -1.14, 26.35], [-7.89, -2.28, 27.74], [-11.84, -2.28, 27.78], [-9.79, -3.4, 29.94], [-4.95, -0.3, 42.76], [-2.38, -1.1, 42.35], [-1.82, 1.5, 42.2], [-4.62, -2.39, 41.05], [-2.36, -1.08, 39.75], [-1.65, 1.6, 39.44], [-5.9, -0.85, 39.18], [-3.69, 0.43, 37.96], [-1.46, 1.71, 36.76], [-5.72, -0.74, 36.46], [-3.07, -1.5, 36.14], [-0.9, -0.24, 34.99], [-5.53, -0.65, 33.8], [-2.93, -1.43, 33.44], [-2.35, 1.2, 33.11], [-5.15, -2.71, 32.31], [-9.88, -5.43, 42.76], [-9.28, -2.81, 42.35], [-6.76, -3.63, 42.2], [-11.53, -4.1, 41.05], [-9.27, -2.79, 39.75], [-6.59, -3.53, 39.44], [-10.83, -5.98, 39.18], [-8.63, -4.7, 37.96], [-6.4, -3.42, 36.75], [-10.66, -5.88, 36.47], [-9.98, -3.2, 36.15], [-7.8, -1.95, 34.97], [-10.47, -5.75, 33.82], [-9.85, -3.11, 33.47], [-7.29, -3.93, 33.07], [-12.08, -4.4, 32.35]], "largest_force_eV_per_A": 0.015}, "notes_on_the_results": {"warnings": ["Alone, the slab of RbLuS₂ has states deep in its gap, as a face that isn't fully reconstructed does. Its bare levels, the dipole and the work may therefore be far from a real surface's, and so may the line-up where the crystals hardly bond.", "The Fermi level has reached r²SCAN's own valence band, whose carriers hold it back, so the barriers are less sure. The edges are read just behind the relaxed atoms."]}, "run_times": ["structure search with the learned potential PET-MAD and D3 (80 atoms): 133 s on 16 vCPUs (AMD EPYC).", "r²SCAN+rVV10 potentials and edges of a bulk crystal in our DFT code (4 atoms): 9 s on 16 vCPUs (AMD EPYC).", "HSE06 band edges of a bulk crystal in our DFT code (4 atoms): 22 s on 16 vCPUs (AMD EPYC).", "r²SCAN+rVV10 relaxation of a slab in our DFT code, 3 runs (48 to 80 atoms): 277 to 2,397 s each on 16 vCPUs (Intel Xeon).", "r²SCAN+rVV10 single point of a slab in our DFT code, 3 runs (48 to 80 atoms): 128 to 1,722 s each on 16 vCPUs (Intel Xeon).", "r²SCAN+rVV10 relaxation of a slab in our DFT code, 2 runs (32 atoms): 67 to 73 s each on 16 vCPUs (Intel Xeon).", "r²SCAN+rVV10 single point of a slab in our DFT code, 2 runs (32 atoms): 29 to 43 s each on 16 vCPUs (Intel Xeon)."]}